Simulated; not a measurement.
{"series": "Reactions with AlH3 in the gas: exchange of ligands, by its Al–H, at a precursor's CH3CH(CH3)O", "what_changes": "the precursor, which may be a fragment of one or the product of its earlier exchanges, and may never have been made", "about": "These values are gathered from the members' own records, and the series may have further members that aren't given here. A pair of members is compared in the methods that have both. The methods disagree on it if two put it in opposite orders, each by more than any stated margin, and it's otherwise too close to tell if one is within that margin. Signs are counted likewise. A percentage is null where the mean size is within the margin. Agreement between methods doesn't show that they're right.", "quantities": [{"quantity": "the reaction's enthalpy at 298 K, in kJ/mol", "methods_and_checks": ["Single points in def2-TZVPD in PySCF, on ωB97X-D3(BJ) structures (or in a few cases ωB97X-V's) that the learned potential OrbMol-v2 proposed, with harmonic thermal terms. Each is one reaction of free molecules in the gas, which was listed by rule, and the pair may react faster in another way. Against measurements on small molecules, ωB97M-V missed three of our five marks. Its reaction enthalpies are off by 7 kJ/mol on average (8%) in 27 cases with no transition metal, which passed, and by 20 (24%) in 14 with one, which missed. Its 16 rates of abstraction are off threefold on average, which passed. Its 12 other rates are off twentyfold, and their changes between like cases by 106%, which missed. The worst are its only two of transition metals: Ti(NMe2)4 with NH3 is ten million times too slow, for no known reason, and Fe(CO)4 with H2, which changes spin, 20,000 times too fast. Its 20 activation energies are off by 7 kJ/mol (42%), which missed. In that order CCSD(T), which lacks that Ti case, is off by 6%, 16%, elevenfold, eightfold and 21%. Four more cases have no calculated rate. Nearly all the rates are of silanes and germanes, and none is of Mo, W, Ru, Rh or Ir, nor of an exchange between centres, a silylation, an addition to an oxo or a transfer of O."], "members": [{"member": "Al(CH3CH(CH3)O)(CH3)2 + AlH3 → AlH(CH3)2 + AlH2(CH3CH(CH3)O)", "note": "Its own record has doubts.", "ωB97M-V": 3.4, "PW6B95-D3(BJ)": 2.4, "PBE0-D3(BJ)": 2.8, "r²SCAN-D4": 2.6}, {"member": "Ti(CH3CH(CH3)O)4 + AlH3 → TiH(CH3CH(CH3)O)3 + AlH2(CH3CH(CH3)O)", "note": "Its own record has doubts.", "ωB97M-V": 6.5, "PW6B95-D3(BJ)": 13.3, "PBE0-D3(BJ)": 14.9, "r²SCAN-D4": 16.4}], "agreement": {"margin": 4.0, "all methods": {"on_each_member's_sign": {"agree": 1, "disagree": 0, "too_close_to_tell": 1}, "on_each_pair's_order": {"agree": 0, "disagree": 0, "too_close_to_tell": 1}}, "PW6B95-D3(BJ) against ωB97M-V": {"on_each_member's_sign": {"agree": 1, "disagree": 0, "too_close_to_tell": 1}, "on_each_pair's_order": {"agree": 0, "disagree": 0, "too_close_to_tell": 1}, "mean_difference": 2.9, "mean_absolute_difference_as_percent_of_the_mean_size": 78.8, "mean_absolute_difference_in_changes_between_members_as_percent_of_their_mean_size": null}, "PBE0-D3(BJ) against ωB97M-V": {"on_each_member's_sign": {"agree": 1, "disagree": 0, "too_close_to_tell": 1}, "on_each_pair's_order": {"agree": 0, "disagree": 0, "too_close_to_tell": 1}, "mean_difference": 3.9, "mean_absolute_difference_as_percent_of_the_mean_size": 90.9, "mean_absolute_difference_in_changes_between_members_as_percent_of_their_mean_size": null}, "r²SCAN-D4 against ωB97M-V": {"on_each_member's_sign": {"agree": 1, "disagree": 0, "too_close_to_tell": 1}, "on_each_pair's_order": {"agree": 0, "disagree": 0, "too_close_to_tell": 1}, "mean_difference": 4.55, "mean_absolute_difference_as_percent_of_the_mean_size": 108.1, "mean_absolute_difference_in_changes_between_members_as_percent_of_their_mean_size": null}}}]}